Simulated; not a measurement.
{"material": "Pmn2₁ Te₂SO₇(110) on Pnma Sn₂S₃(001)", "family": "junctions of semiconductors and insulators", "design": {"substrate": "Sn2S3", "film": "Te2SO7", "fit": 1}, "method": "One abrupt interface between two stoichiometric slabs in vacuum, at 0 K, with the film strained to the substrate. Indices are on the axes of each space group's standard setting. Each crystal was relaxed beforehand in r²SCAN+rVV10 in VASP. The learned potential PET-MAD ranked its faces and endings, and with D3 chose the arrangement, and but for magnetic metals and some other magnets set the film's thinning and inner displacements and each slab's far face, which DFT holds as they are. r²SCAN+rVV10 in our DFT code (PAW, 480 eV, dipole correction) relaxed up to 6 Å on each side of the interface, and the same atoms of each slab alone, for up to three pairs of endings. The values are those of the pair with the highest work of separation less the cost of its two cuts, which is the potential's less what the bare slabs gain in DFT. Band edges are those of the unstrained bulk crystals in HSE06, plus any spin–orbit shift from r²SCAN in VASP, lined up by the atoms' potentials in each slab's middle, and followed to the interface along any field there.", "check_against_measurements": {"summary": "The valence offsets were compared with published measurements on 103 pairs, whatever face was measured, and the conduction offsets on 40, many of them derived from measured gaps. They were 0.91 and 0.93 eV off (root mean square). Half of the valence offsets were within 0.38 eV, but 19 missed by over 1 eV, and the worst by 3.9 eV. Sorted afterwards, those with a face that is said to be made neutral by a partly filled plane, or with a warning of a field, did no better than predicting no change, and those with a gap of over 6 eV were about 1.2 eV off. The work and the dipole are unchecked. About a fifth of the library was added after this comparison: most of its magnets, ordered alloys and semimetals, every crystal of over 24 atoms, and those with Pr, Nd or a noble gas.", "properties": {"valence offset": {"bar": "missed, with a mean error in a change of 0.92 eV, against a bar of 0.35 and 1.76 for predicting no change", "least_change_taken_as_resolved": "0.95 eV"}, "conduction offset": {"bar": "missed, with a mean error in a change of 0.70 eV, against a bar of 0.35 and 1.42 for predicting no change", "least_change_taken_as_resolved": "0.95 eV"}}}, "warnings": ["Nothing tests how far the two crystals would react in time, or whether this interface could be grown. Other faces, endings or oxygen contents can give very different values."], "caution": "Some of these results are doubtful; see the notes after them.", "substrate": {"formula": "Sn2S3", "space_group": "Pnma", "lattice_lengths_A": [8.954, 3.755, 14.103], "face": "(001)", "cells_in_the_ending": 1, "outer_planes_before_relaxing": "S, Sn at 0.6 Å, S at 1.5 Å, Sn at 2.3 Å", "on_the_relaxed_bare_face": "each element's outermost atom lies at a depth of 0.0 Å for S and 0.7 Å for Sn", "hse06_gap_eV": 1.22, "r2scan_rvv10_gap_without_spin_orbit_coupling_eV": 0.81, "spin_orbit_coupling_included": true, "bare_ionisation_energy_eV": 5.61, "bare_electron_affinity_eV": 4.39}, "film": {"formula": "Te2SO7", "space_group": "Pmn2_1", "lattice_lengths_A": [8.824, 6.931, 4.598], "face": "(110)", "cells_in_the_ending": 1, "outer_planes_before_relaxing": "O₂, O at 0.5 Å, TeS at 1.0 Å, TeO₂ at 1.6 Å", "on_the_relaxed_bare_face": "each element's outermost atom lies at a depth of 0.0 Å for O, 0.9 Å for Te and 1.3 Å for S", "note": "The lattice lengths are the unstrained crystal's, and the bare levels the strained film's.", "hse06_gap_eV": 4.83, "r2scan_rvv10_gap_without_spin_orbit_coupling_eV": 4.11, "spin_orbit_coupling_included": true, "bare_ionisation_energy_eV": 8.29, "bare_electron_affinity_eV": 3.47}, "fit": "2 cells of Te₂SO₇(110) on 3 of Sn₂S₃(001), with [001] along [100], in 100.9 Å² and 280 atoms; the film is strained by +0.4% and −2.6% in the plane and +0.1% along its normal", "values": {"valence_offset_eV": -2.58, "conduction_offset_eV": 1.02, "work_of_separation_J_per_m2": 0.26, "shortest_distance_across_A": 2.42, "interface_dipole_eV": 0.1, "alignment": "straddling (type I), with the lower conduction edge in Sn₂S₃ and the higher valence edge in Sn₂S₃"}, "standard_errors": {}, "definitions": {"valence_offset_eV": "The film's valence edge less the substrate's.", "conduction_offset_eV": "The film's conduction edge less the substrate's.", "work_of_separation_J_per_m2": "The energy to part the interface into two relaxed slabs, with the film still strained.", "shortest_distance_across_A": "The shortest distance between an atom of the substrate and one of the film.", "interface_dipole_eV": "How far joining raises the film's levels against the substrate's, from where a common vacuum level puts them."}, "search": ["the learned potential PET-MAD, with D3's dispersion, relaxed 32 placings, and has a work of separation of 0.30 J/m² for this one", "Sn₂S₃ ends, before relaxing and in one cell of its face, in S, Sn at 0.6 Å, S at 1.5 Å, Sn at 2.3 Å", "Te₂SO₇ ends, before relaxing and in one cell of its face, in O₂, O at 0.5 Å, TeS at 1.0 Å, TeO₂ at 1.6 Å"], "other_endings": [], "bonding": "shortest distance across 2.42 Å (O–Sn, the film's atom first); contacts within 1.17 times their covalent radii and 0.7 Å of both atoms' shortest: none", "structure": {"cell_A": [[0.0, 8.954, 0.0], [-11.266, 0.0, 0.0], [0.0, 0.0, 64.0]], "symbols": "S Sn S Sn S S Sn S Sn S S Sn S Sn S S Sn S Sn S S Sn S Sn S S Sn S Sn S S Sn S Sn S S Sn S Sn S S Sn S Sn S S Sn S Sn S S Sn S Sn S S Sn S Sn S S Sn S Sn S S Sn S Sn S S Sn S Sn S S Sn S Sn S S Sn S Sn S S Sn S Sn S S Sn S Sn S S Sn S Sn S S Sn S Sn S S Sn S Sn S S Sn S Sn S S Sn S Sn S O O O Te S O Te O O O O O O Te O S Te O O O O O O Te S O Te O O O O O O Te O S Te O O O O O O Te S O Te O O O O O O Te O S Te O O O O O O Te S O Te O O O O O O Te O S Te O O O O O O Te S O Te O O O O O O Te O S Te O O O O O O Te S O Te O O O O O O Te O S Te O O O O O O Te S O Te O O O O O O Te O S Te O O O O O O Te S O Te O O O O O O Te O S Te O O O", "substrate_atoms": 120, "positions_from_the_learned_potential_A": [[-4.7, 7.04, 6.91], [-6.57, 8.74, 7.63], [-6.58, 4.22, 8.38], [-4.7, 5.85, 9.12], [-4.7, 1.44, 9.89], [-6.57, 7.45, 9.92], [-6.57, 3.03, 10.64], [-4.69, 4.66, 11.41], [-4.69, 0.17, 12.29], [-6.57, 1.92, 12.91], [-6.57, 6.39, 13.97], [-4.69, 4.65, 14.59], [-4.69, 0.18, 15.47], [-6.57, 7.49, 16.23], [-6.57, 3.02, 16.91], [-4.69, 5.93, 17.02], [-4.69, 1.46, 17.7], [-6.57, 8.78, 18.47], [-6.57, 4.31, 19.34], [-4.69, 2.56, 19.96], [-4.69, 7.04, 21.03], [-6.57, 8.78, 21.64], [-6.57, 4.3, 22.52], [-4.69, 5.94, 23.29], [-4.69, 1.45, 23.96], [-6.57, 7.5, 24.07], [-6.57, 3.01, 24.75], [-4.69, 4.65, 25.52], [-4.69, 0.17, 26.39], [-6.57, 1.92, 27.01], [-6.57, 6.39, 28.08], [-4.69, 4.65, 28.7], [-4.72, 0.16, 29.54], [-6.59, 7.52, 30.34], [-6.58, 3.01, 31.07], [-4.71, 5.93, 31.1], [-4.69, 1.42, 31.8], [-6.57, 8.75, 32.6], [-6.53, 4.37, 33.4], [-4.65, 2.62, 33.99], [-0.94, 7.04, 6.91], [-2.82, 8.74, 7.63], [-2.82, 4.22, 8.38], [-0.94, 5.85, 9.12], [-0.94, 1.44, 9.89], [-2.82, 7.45, 9.92], [-2.82, 3.03, 10.64], [-0.94, 4.66, 11.41], [-0.94, 0.17, 12.29], [-2.82, 1.92, 12.91], [-2.82, 6.39, 13.97], [-0.94, 4.65, 14.59], [-0.94, 0.18, 15.47], [-2.82, 7.49, 16.23], [-2.82, 3.02, 16.91], [-0.94, 5.93, 17.02], [-0.94, 1.46, 17.7], [-2.82, 8.78, 18.47], [-2.82, 4.31, 19.34], [-0.94, 2.56, 19.96], [-0.94, 7.04, 21.03], [-2.82, 8.78, 21.64], [-2.82, 4.3, 22.52], [-0.94, 5.94, 23.29], [-0.94, 1.45, 23.96], [-2.82, 7.5, 24.07], [-2.82, 3.01, 24.75], [-0.94, 4.65, 25.52], [-0.94, 0.17, 26.39], [-2.82, 1.92, 27.01], [-2.82, 6.39, 28.08], [-0.94, 4.65, 28.7], [-0.92, 0.18, 29.54], [-2.82, 7.52, 30.33], [-2.86, 2.91, 30.84], [-0.93, 5.94, 31.08], [-0.97, 1.46, 31.78], [-2.82, 8.74, 32.55], [-2.85, 4.49, 33.19], [-0.99, 2.73, 33.9], [-8.45, 7.04, 6.91], [-10.33, 8.74, 7.63], [-10.33, 4.22, 8.38], [-8.45, 5.85, 9.12], [-8.45, 1.44, 9.89], [-10.33, 7.45, 9.92], [-10.33, 3.03, 10.64], [-8.45, 4.66, 11.41], [-8.45, 0.17, 12.29], [-10.33, 1.92, 12.91], [-10.33, 6.39, 13.97], [-8.45, 4.65, 14.59], [-8.45, 0.18, 15.47], [-10.33, 7.49, 16.23], [-10.33, 3.02, 16.91], [-8.45, 5.93, 17.02], [-8.45, 1.46, 17.7], [-10.33, 8.78, 18.47], [-10.33, 4.31, 19.34], [-8.45, 2.56, 19.96], [-8.45, 7.04, 21.03], [-10.33, 8.78, 21.64], [-10.33, 4.3, 22.52], [-8.45, 5.94, 23.29], [-8.45, 1.45, 23.96], [-10.33, 7.5, 24.07], [-10.33, 3.01, 24.75], [-8.45, 4.65, 25.52], [-8.45, 0.17, 26.39], [-10.33, 1.92, 27.01], [-10.33, 6.39, 28.08], [-8.45, 4.65, 28.7], [-8.45, 0.2, 29.57], [-10.32, 7.53, 30.34], [-10.3, 3.01, 31.0], [-8.45, 5.93, 31.09], [-8.44, 1.41, 31.87], [-10.34, 8.77, 32.58], [-10.36, 4.36, 33.28], [-8.46, 2.66, 34.06], [-1.35, 2.89, 56.78], [-10.0, 1.29, 57.09], [-3.28, 8.81, 56.49], [-10.1, 7.33, 56.22], [-2.24, 7.99, 55.82], [-8.21, 2.7, 55.6], [-4.9, 1.02, 55.38], [-5.81, 8.3, 55.41], [-2.94, 2.5, 54.98], [-1.43, 8.85, 54.89], [-10.77, 2.18, 54.32], [-9.35, 0.23, 54.2], [-6.32, 1.58, 54.07], [-7.23, 7.74, 54.07], [-3.98, 0.47, 53.78], [-9.9, 1.31, 53.39], [-2.23, 0.95, 53.09], [-8.81, 2.15, 52.83], [-2.17, 8.17, 52.3], [-10.77, 0.87, 52.31], [-5.77, 3.03, 51.47], [-3.25, 1.46, 51.38], [-7.7, 8.82, 50.98], [-3.13, 7.66, 50.59], [-6.6, 8.0, 50.39], [-1.35, 2.74, 49.99], [-9.3, 0.97, 49.8], [-10.12, 8.19, 49.72], [-7.22, 2.45, 49.58], [-5.78, 8.85, 49.48], [-3.87, 2.11, 48.74], [-2.4, 0.21, 48.61], [-10.83, 1.45, 48.56], [-0.3, 7.68, 48.44], [-8.31, 0.48, 48.23], [-3.03, 1.28, 47.82], [-6.53, 0.98, 47.6], [-1.96, 2.11, 47.22], [-6.5, 8.18, 46.85], [-3.89, 0.75, 46.76], [-10.06, 3.03, 46.01], [-7.55, 1.46, 45.93], [-0.73, 8.82, 45.53], [-7.43, 7.66, 45.13], [-10.9, 8.0, 44.93], [-5.65, 2.74, 44.54], [-2.33, 0.97, 44.35], [-3.16, 8.19, 44.27], [-0.25, 2.45, 44.13], [-10.08, 8.85, 44.02], [-8.17, 2.11, 43.29], [-6.69, 0.21, 43.15], [-3.87, 1.45, 43.11], [-4.6, 7.68, 42.99], [-1.34, 0.48, 42.78], [-7.33, 1.28, 42.37], [-10.83, 0.98, 42.15], [-6.26, 2.11, 41.77], [-10.8, 8.18, 41.4], [-8.18, 0.75, 41.3], [-3.22, 2.91, 40.3], [-0.5, 1.49, 40.42], [-5.09, 0.07, 40.07], [-0.46, 7.68, 39.67], [-4.02, 8.16, 39.54], [-9.94, 2.9, 38.99], [-6.82, 1.03, 38.8], [-7.59, 8.24, 38.78], [-4.62, 2.42, 38.34], [-3.18, 0.01, 38.49], [-1.26, 2.08, 37.9], [-10.96, 0.23, 37.91], [-8.24, 1.47, 37.45], [-9.03, 7.67, 37.44], [-5.79, 0.43, 37.24], [-0.44, 1.17, 37.04], [-3.94, 0.74, 36.76], [-10.67, 1.97, 36.32], [-4.05, 7.99, 35.92], [-1.35, 0.48, 36.14], [-1.35, 7.37, 56.78], [-10.0, 5.77, 57.09], [-3.28, 4.34, 56.49], [-10.1, 2.85, 56.22], [-2.24, 3.51, 55.82], [-8.21, 7.18, 55.6], [-4.9, 5.5, 55.38], [-5.81, 3.82, 55.41], [-2.94, 6.98, 54.98], [-1.43, 4.37, 54.89], [-10.77, 6.66, 54.32], [-9.35, 4.71, 54.2], [-6.32, 6.05, 54.07], [-7.23, 3.27, 54.07], [-3.98, 4.94, 53.78], [-9.9, 5.79, 53.39], [-2.23, 5.43, 53.09], [-8.81, 6.63, 52.83], [-2.17, 3.69, 52.3], [-10.77, 5.35, 52.31], [-5.77, 7.5, 51.47], [-3.25, 5.93, 51.38], [-7.7, 4.34, 50.98], [-3.13, 3.19, 50.59], [-6.6, 3.53, 50.39], [-1.35, 7.21, 49.99], [-9.3, 5.45, 49.8], [-10.12, 3.71, 49.72], [-7.22, 6.93, 49.58], [-5.78, 4.37, 49.48], [-3.87, 6.58, 48.74], [-2.4, 4.69, 48.61], [-10.83, 5.92, 48.56], [-0.3, 3.2, 48.44], [-8.31, 4.96, 48.23], [-3.03, 5.76, 47.82], [-6.53, 5.46, 47.6], [-1.96, 6.58, 47.22], [-6.5, 3.7, 46.85], [-3.89, 5.23, 46.76], [-10.06, 7.5, 46.01], [-7.55, 5.93, 45.93], [-0.73, 4.34, 45.53], [-7.43, 3.19, 45.13], [-10.9, 3.53, 44.93], [-5.65, 7.21, 44.54], [-2.33, 5.45, 44.35], [-3.16, 3.71, 44.27], [-0.25, 6.93, 44.13], [-10.08, 4.37, 44.02], [-8.17, 6.58, 43.29], [-6.69, 4.69, 43.15], [-3.87, 5.92, 43.11], [-4.6, 3.2, 42.99], [-1.34, 4.96, 42.78], [-7.33, 5.76, 42.37], [-10.83, 5.46, 42.15], [-6.26, 6.58, 41.77], [-10.8, 3.7, 41.4], [-8.18, 5.23, 41.3], [-3.08, 7.8, 40.58], [-0.55, 5.93, 40.44], [-5.09, 4.3, 39.73], [-0.48, 3.24, 39.67], [-3.96, 3.48, 39.17], [-9.98, 7.12, 39.02], [-6.68, 5.44, 38.7], [-7.41, 3.69, 38.4], [-4.59, 7.03, 38.82], [-3.09, 4.28, 38.31], [-1.22, 6.65, 37.76], [-11.14, 4.68, 37.46], [-8.21, 5.96, 37.43], [-9.06, 3.2, 37.3], [-5.68, 5.42, 37.05], [-0.45, 5.84, 36.77], [-3.86, 6.06, 36.51], [-10.59, 6.67, 36.23], [-4.24, 5.47, 34.83], [-1.33, 5.47, 35.68]], "relaxed_positions_A": [[-4.7, 7.04, 6.91], [-6.57, 8.74, 7.63], [-6.58, 4.22, 8.38], [-4.7, 5.85, 9.12], [-4.7, 1.44, 9.89], [-6.57, 7.45, 9.92], [-6.57, 3.03, 10.64], [-4.69, 4.66, 11.41], [-4.69, 0.17, 12.29], [-6.57, 1.92, 12.91], [-6.57, 6.39, 13.97], [-4.69, 4.65, 14.59], [-4.69, 0.18, 15.47], [-6.57, 7.49, 16.23], [-6.57, 3.02, 16.91], [-4.69, 5.93, 17.02], [-4.69, 1.46, 17.7], [-6.57, 8.78, 18.47], [-6.57, 4.31, 19.34], [-4.69, 2.56, 19.96], [-4.69, 7.04, 21.03], [-6.57, 8.78, 21.64], [-6.57, 4.3, 22.52], [-4.69, 5.94, 23.29], [-4.69, 1.45, 23.96], [-6.57, 7.5, 24.07], [-6.57, 3.01, 24.75], [-4.69, 4.65, 25.52], [-4.69, 0.17, 26.39], [-6.57, 1.92, 27.01], [-6.57, 6.39, 28.08], [-4.69, 4.65, 28.7], [-4.71, 0.16, 29.59], [-6.57, 7.49, 30.34], [-6.56, 2.94, 31.14], [-4.7, 5.91, 31.11], [-4.68, 1.33, 31.89], [-6.57, 8.68, 32.64], [-6.53, 4.3, 33.44], [-4.65, 2.52, 34.12], [-0.94, 7.04, 6.91], [-2.82, 8.74, 7.63], [-2.82, 4.22, 8.38], [-0.94, 5.85, 9.12], [-0.94, 1.44, 9.89], [-2.82, 7.45, 9.92], [-2.82, 3.03, 10.64], [-0.94, 4.66, 11.41], [-0.94, 0.17, 12.29], [-2.82, 1.92, 12.91], [-2.82, 6.39, 13.97], [-0.94, 4.65, 14.59], [-0.94, 0.18, 15.47], [-2.82, 7.49, 16.23], [-2.82, 3.02, 16.91], [-0.94, 5.93, 17.02], [-0.94, 1.46, 17.7], [-2.82, 8.78, 18.47], [-2.82, 4.31, 19.34], [-0.94, 2.56, 19.96], [-0.94, 7.04, 21.03], [-2.82, 8.78, 21.64], [-2.82, 4.3, 22.52], [-0.94, 5.94, 23.29], [-0.94, 1.45, 23.96], [-2.82, 7.5, 24.07], [-2.82, 3.01, 24.75], [-0.94, 4.65, 25.52], [-0.94, 0.17, 26.39], [-2.82, 1.92, 27.01], [-2.82, 6.39, 28.08], [-0.94, 4.65, 28.7], [-0.92, 0.16, 29.58], [-2.82, 7.5, 30.34], [-2.87, 2.85, 30.9], [-0.92, 5.91, 31.12], [-0.96, 1.41, 31.83], [-2.79, 8.68, 32.61], [-2.84, 4.44, 33.17], [-0.99, 2.71, 33.94], [-8.45, 7.04, 6.91], [-10.33, 8.74, 7.63], [-10.33, 4.22, 8.38], [-8.45, 5.85, 9.12], [-8.45, 1.44, 9.89], [-10.33, 7.45, 9.92], [-10.33, 3.03, 10.64], [-8.45, 4.66, 11.41], [-8.45, 0.17, 12.29], [-10.33, 1.92, 12.91], [-10.33, 6.39, 13.97], [-8.45, 4.65, 14.59], [-8.45, 0.18, 15.47], [-10.33, 7.49, 16.23], [-10.33, 3.02, 16.91], [-8.45, 5.93, 17.02], [-8.45, 1.46, 17.7], [-10.33, 8.78, 18.47], [-10.33, 4.31, 19.34], [-8.45, 2.56, 19.96], [-8.45, 7.04, 21.03], [-10.33, 8.78, 21.64], [-10.33, 4.3, 22.52], [-8.45, 5.94, 23.29], [-8.45, 1.45, 23.96], [-10.33, 7.5, 24.07], [-10.33, 3.01, 24.75], [-8.45, 4.65, 25.52], [-8.45, 0.17, 26.39], [-10.33, 1.92, 27.01], [-10.33, 6.39, 28.08], [-8.45, 4.65, 28.7], [-8.44, 0.18, 29.61], [-10.31, 7.5, 30.35], [-10.28, 2.96, 31.05], [-8.44, 5.91, 31.12], [-8.44, 1.36, 31.91], [-10.34, 8.73, 32.63], [-10.35, 4.35, 33.28], [-8.46, 2.62, 34.13], [-1.35, 2.94, 56.74], [-10.0, 1.34, 57.05], [-3.28, 8.86, 56.45], [-10.1, 7.37, 56.18], [-2.23, 8.04, 55.78], [-8.2, 2.75, 55.57], [-4.89, 1.07, 55.34], [-5.81, 8.35, 55.38], [-2.94, 2.55, 54.95], [-1.42, 8.9, 54.85], [-10.76, 2.23, 54.28], [-9.34, 0.28, 54.16], [-6.31, 1.62, 54.03], [-7.22, 7.79, 54.03], [-3.97, 0.51, 53.75], [-9.9, 1.36, 53.36], [-2.22, 1.0, 53.05], [-8.8, 2.2, 52.79], [-2.17, 8.22, 52.26], [-10.77, 0.92, 52.28], [-5.76, 3.07, 51.43], [-3.25, 1.5, 51.35], [-7.69, 8.87, 50.94], [-3.13, 7.71, 50.55], [-6.6, 8.05, 50.35], [-1.35, 2.78, 49.96], [-9.29, 1.02, 49.76], [-10.12, 8.23, 49.69], [-7.21, 2.5, 49.54], [-5.77, 8.9, 49.44], [-3.87, 2.15, 48.71], [-2.39, 0.26, 48.57], [-10.83, 1.49, 48.52], [-0.3, 7.73, 48.41], [-8.3, 0.53, 48.19], [-3.02, 1.33, 47.78], [-6.52, 1.03, 47.56], [-1.95, 2.15, 47.18], [-6.5, 8.23, 46.82], [-3.88, 0.8, 46.72], [-10.06, 3.07, 45.97], [-7.55, 1.5, 45.89], [-0.73, 8.87, 45.49], [-7.42, 7.71, 45.09], [-10.89, 8.05, 44.89], [-5.65, 2.78, 44.5], [-2.33, 1.02, 44.31], [-3.15, 8.23, 44.23], [-0.24, 2.5, 44.09], [-10.07, 8.9, 43.98], [-8.17, 2.15, 43.25], [-6.69, 0.26, 43.12], [-3.86, 1.49, 43.07], [-4.59, 7.73, 42.95], [-1.33, 0.53, 42.74], [-7.32, 1.33, 42.33], [-10.82, 1.03, 42.11], [-6.25, 2.15, 41.73], [-10.8, 8.23, 41.36], [-8.18, 0.8, 41.27], [-3.24, 2.95, 40.29], [-0.49, 1.55, 40.41], [-5.09, 0.13, 40.03], [-0.45, 7.72, 39.64], [-4.02, 8.2, 39.51], [-9.93, 2.96, 38.96], [-6.81, 1.07, 38.75], [-7.58, 8.28, 38.73], [-4.63, 2.46, 38.33], [-3.2, 0.03, 38.46], [-1.25, 2.1, 37.9], [-10.92, 0.29, 37.93], [-8.24, 1.51, 37.43], [-9.02, 7.71, 37.41], [-5.79, 0.52, 37.19], [-0.43, 1.2, 37.03], [-3.97, 0.8, 36.67], [-10.66, 1.99, 36.31], [-4.1, 8.05, 35.87], [-1.31, 0.47, 36.15], [-1.35, 7.42, 56.74], [-10.0, 5.81, 57.05], [-3.28, 4.38, 56.45], [-10.1, 2.9, 56.18], [-2.23, 3.56, 55.78], [-8.2, 7.23, 55.57], [-4.89, 5.55, 55.34], [-5.81, 3.87, 55.38], [-2.94, 7.02, 54.95], [-1.42, 4.42, 54.85], [-10.76, 6.7, 54.28], [-9.34, 4.76, 54.16], [-6.31, 6.1, 54.03], [-7.22, 3.31, 54.03], [-3.97, 4.99, 53.75], [-9.9, 5.84, 53.36], [-2.22, 5.48, 53.05], [-8.8, 6.68, 52.79], [-2.17, 3.74, 52.26], [-10.77, 5.39, 52.28], [-5.76, 7.55, 51.43], [-3.25, 5.98, 51.35], [-7.69, 4.39, 50.94], [-3.13, 3.23, 50.55], [-6.6, 3.57, 50.35], [-1.35, 7.26, 49.96], [-9.29, 5.5, 49.76], [-10.12, 3.76, 49.69], [-7.21, 6.98, 49.54], [-5.77, 4.42, 49.44], [-3.87, 6.63, 48.71], [-2.39, 4.73, 48.57], [-10.83, 5.97, 48.52], [-0.3, 3.25, 48.41], [-8.3, 5.01, 48.19], [-3.02, 5.8, 47.78], [-6.52, 5.51, 47.56], [-1.95, 6.63, 47.18], [-6.5, 3.75, 46.82], [-3.88, 5.28, 46.72], [-10.06, 7.55, 45.97], [-7.55, 5.98, 45.89], [-0.73, 4.39, 45.49], [-7.42, 3.23, 45.09], [-10.89, 3.57, 44.89], [-5.65, 7.26, 44.5], [-2.33, 5.5, 44.31], [-3.15, 3.76, 44.23], [-0.24, 6.98, 44.09], [-10.07, 4.42, 43.98], [-8.17, 6.63, 43.25], [-6.69, 4.73, 43.12], [-3.86, 5.97, 43.07], [-4.59, 3.25, 42.95], [-1.33, 5.01, 42.74], [-7.32, 5.8, 42.33], [-10.82, 5.51, 42.11], [-6.25, 6.63, 41.73], [-10.8, 3.75, 41.36], [-8.18, 5.28, 41.27], [-3.09, 7.84, 40.57], [-0.54, 5.98, 40.43], [-5.11, 4.34, 39.73], [-0.46, 3.29, 39.63], [-3.97, 3.52, 39.17], [-9.97, 7.18, 39.0], [-6.67, 5.47, 38.67], [-7.41, 3.73, 38.35], [-4.6, 7.06, 38.82], [-3.11, 4.33, 38.31], [-1.22, 6.69, 37.8], [-11.17, 4.7, 37.44], [-8.22, 5.99, 37.42], [-9.05, 3.23, 37.27], [-5.68, 5.45, 37.04], [-0.47, 5.88, 36.77], [-3.88, 6.12, 36.48], [-10.61, 6.71, 36.24], [-4.25, 5.49, 34.83], [-1.38, 5.54, 35.69]], "largest_force_eV_per_A": 0.16}, "notes_on_the_results": {"warnings": ["The joined cell has rearranged, moving an atom of O in Te₂SO₇ by 2.1 Å, and another search could end elsewhere."]}, "run_times": ["structure search with the learned potential PET-MAD and D3 (280 atoms): 1,496 s on 16 vCPUs (AMD EPYC).", "r²SCAN+rVV10 potentials and edges of a bulk crystal in our DFT code, 2 runs (20 atoms): 8 to 20 s each on 16 vCPUs (AMD EPYC).", "HSE06 band edges of a bulk crystal in our DFT code (20 atoms): 7 s on 60 vCPUs (AMD EPYC).", "HSE06 band edges of a bulk crystal in our DFT code (20 atoms): 12 s on 16 vCPUs (Intel Xeon).", "r²SCAN+rVV10 relaxation of a slab in our DFT code, 3 runs (120 to 280 atoms): 165 to 2,126 s each on 16 vCPUs (AMD EPYC, Intel Xeon).", "r²SCAN+rVV10 single point of a slab in our DFT code (280 atoms): 230 s on 60 vCPUs (AMD EPYC).", "r²SCAN+rVV10 single point of a slab in our DFT code, 2 runs (120 to 160 atoms): 131 to 138 s each on 16 vCPUs (AMD EPYC)."]}